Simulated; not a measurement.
{"property": "local vibrational modes of a defect", "host": "monoclinic HfO₂", "formula": "HfO2", "defect": "C on a site of O paired with Sc on a site of Hf", "symbol": "C_O–Sc_Hf", "charge": "+3", "space_group_of_the_host": "P2_1/c", "series": ["Local modes of C on a site of O paired with another defect, in monoclinic HfO₂", "Local modes of C_O–Sc_Hf in monoclinic HfO₂, by charge", "Local modes of C_O–Sc_Hf(+3) across hosts"], "method": "Every value is calculated by DFT, and not measured, in the plane-wave PAW program VASP 6.6.1, and is in the meta-GGA r²SCAN unless it's under another method's name. The cell has 96 sites, on the lattice of r²SCAN in our DFT code, with one mean-value k-point, a cutoff of 500 eV and the PAW files C_GW_new, Hf_sv_GW, O_GW_new and Sc_sv_GW. Its charge has a uniform background, and its forces no correction for that. Each run began with a rough one in PBEsol, from neutral atoms, whose mismatch in charge can set off a BRMIX warning there. The form and spin that it starts from were the lowest at this charge in HSE06, in a search of many sites, shapes and spins in our DFT code, on an earlier build, in which this charge is stable for some Fermi levels. That leaves out states whose carrier spreads into the host's bands. Such a search misses a lower form in about 4% of cases. r²SCAN relaxed that start, and moved the light atom (C#1) by ±0.02 Å along three axes. The other force constants began as the perfect supercell's in r²SCAN, with guessed springs for new bonds. Those that a local mode needs were then calculated, by further moves along it, until at least 95% of it lay along calculated moves. That analysis is by our own code. To compare methods, the screened hybrid HSE06 and the GGAs PBEsol and RPBE were each set to relax the defect in that cell, and to move it there along the highest of those modes, up to three (only the highest of a degenerate set), allowing for a small change in their shape. All keep that one lattice. Each method's own would change its values. There is no dispersion term, spin–orbit coupling, temperature or zero-point expansion of the lattice.", "lab_check": "For modes of heavier atoms, r²SCAN passed a check against 45 measured lines in semiconductors, with none in an oxide. It found no mode for one. Its harmonic values of the rest were 2.0% off on average and 9% at worst, and its changes between defects in one host were 8% off, with the right sign in 269 of the 270 that were over 3%. HSE06 was about 2% off, and PBEsol and RPBE 3 to 4% too low. Over both H and heavier atoms, 45 isotope shifts were 4.6% off. Most of the measured lines were read in abstracts, reviews and tables, and no mode in a gap of the host's bands was among them.", "known_error": "In 95 defects in oxides, nitrides and other crystals with wide gaps, a cell of about twice this size changed local modes by 0.5% on average and 2.6% at most, but for one that relaxed otherwise. A 2×2×2 k-mesh changed those of about 120 defects by 0.2% on average and 3% at most. Harder PAW files at 950 eV changed 115 defects' modes by 0.5% on average and 7% at most. Moving every atom changed three defects' by at most 0.2%. A mode near a band's edge can count as local in one cell and not in another, and one can be missed if it's weakly localised, above all in a gap, or if it lies mostly on a displaced neighbour. Under 1,000 cm⁻¹ HSE06's values, which come from its forces, are now and then rough. ", "definitions": "A local mode here lies outside the perfect crystal's phonon bands (over 1% above their top, or in a gap and 2.5% clear of them), and has at least 30% of its kinetic energy on the light atoms and their neighbours. The defect's other atoms may have modes of their own, which are given apart, and only where they were calculated and lie over 2% above the bands. The point group is that of the atoms within about 3 Å of the defect, to 0.05 Å. Modes that it makes degenerate are given as one, at their mean, since the cell's shape and its k-points can split them, and can lower the point group too. Wavenumbers are harmonic unless they're called anharmonic, and are for each element's commonest isotope. Whether a mode shows in infrared absorption or Raman scattering isn't calculated. A light atom's force constants and own wavenumbers are with every other atom held, along its three principal axes, and aren't lines of a spectrum. Its quartiles are those of the wavenumbers among which its kinetic energy along that axis is shared once all atoms move. Inside the host's bands these are rough, since they rest mostly on the perfect crystal's force constants, and are no sharp lines. A small v is a vacancy.", "structure_in_r²SCAN": {"shape": "One C lies between the sites, with 2 O at 1.32 to 1.35 Å, 2 Hf at 2.35 to 2.62 Å and 1 Sc at 2.38 Å. One Sc lies 0.46 Å from a 7-fold site of Hf, with 6 O at 2.00 to 2.32 Å and 1 C at 2.38 Å. A 3-fold site of O is empty, 1.25 Å from the C and 2.44 Å from the Sc. Those two atoms are 2.38 Å apart.", "point_group": "C1", "atoms_Å": {"C#1": "0.000 0.000 0.000", "O#2": "0.088 -1.284 -0.296", "O#3": "-0.692 0.084 1.156", "Hf#4": "1.368 1.792 -0.651", "Sc#5": "-2.109 -1.080 -0.257", "Hf#6": "0.910 -1.334 2.058"}, "largest_force_left_eV/Å": 0.009}, "electrons_in_r²SCAN": {"net_spin_μB": 0, "least_gap_within_one_spin_at_the_k_point_eV": 3.4, "energies_of_other_net_spins_above_it_unrelaxed_eV": {"2 μB": 2.87}}, "top_of_the_host's_phonon_bands_in_r²SCAN": "820 cm⁻¹, from the force constants of a perfect cell of 144 sites. Those lack the long-range field of the longest longitudinal optical waves, which may lie higher, or in a gap. Without that field a gap among the optical bands can also close, and a mode in it then isn't listed.", "local_modes": [{"r²SCAN_wavenumber_cm⁻¹": 1251, "degeneracy": 1, "lies": "53% above the host's phonon bands", "motion": "It mainly stretches O#2–C#1.", "shares_of_its_kinetic_energy": {"C#1": 0.63, "O#2": 0.29, "O#3": 0.07}, "moves_for_a_longest_of_1": {"C#1": "0.15 0.93 -0.33", "O#2": "0.05 -0.57 -0.10", "O#3": "-0.14 -0.04 0.26"}, "changes_of_bonds_with_those_moves": {"C#1–O#2": 1.4, "C#1–O#3": 0.6, "C#1–Hf#4": -0.9, "C#1–Sc#5": 0.54, "C#1–Hf#6": 0.69}, "isotopes_in_r²SCAN": [{"change": "¹³C in place of ¹²C at C#1", "wavenumber_cm⁻¹": 1221, "shift_cm⁻¹": -30.5}, {"change": "¹⁸O in place of ¹⁶O at O#2", "wavenumber_cm⁻¹": 1232, "shift_cm⁻¹": -19.3}], "by_method_cm⁻¹": {"r²SCAN": 1251, "HSE06": 1315, "PBEsol": 1215, "RPBE": 1225}, "methods'_range_as_%_of_their_mean": 8.0}, {"r²SCAN_wavenumber_cm⁻¹": 1052, "degeneracy": 1, "lies": "28% above the host's phonon bands", "motion": "C#1 moves to and fro between O#2 and O#3, lengthening one distance as it shortens the other: an asymmetric stretch.", "shares_of_its_kinetic_energy": {"C#1": 0.59, "O#3": 0.3, "O#2": 0.09}, "moves_for_a_longest_of_1": {"C#1": "0.44 -0.35 -0.82", "O#2": "-0.08 0.29 0.15", "O#3": "-0.32 0.09 0.52"}, "changes_of_bonds_with_those_moves": {"C#1–O#2": -0.88, "C#1–O#3": 1.57, "C#1–Hf#4": -0.22, "C#1–Sc#5": 0.15, "C#1–Hf#6": 0.32}, "isotopes_in_r²SCAN": [{"change": "¹³C in place of ¹²C at C#1", "wavenumber_cm⁻¹": 1027, "shift_cm⁻¹": -24.0}, {"change": "¹⁸O in place of ¹⁶O at O#3", "wavenumber_cm⁻¹": 1034, "shift_cm⁻¹": -17.1}], "by_method_cm⁻¹": {"r²SCAN": 1052, "HSE06": 1144, "PBEsol": 1047, "RPBE": 1017}, "methods'_range_as_%_of_their_mean": 11.9}, {"r²SCAN_wavenumber_cm⁻¹": 832, "degeneracy": 1, "lies": "1% above the host's phonon bands, but so near them that the longest longitudinal optical waves, which the cell lacks, may reach it", "shares_of_its_kinetic_energy": {"O#3": 0.43, "O#2": 0.36, "C#1": 0.17}, "moves_for_a_longest_of_1": {"C#1": "-0.20 -0.54 0.45", "O#2": "0.36 -0.47 -0.70", "O#3": "-0.41 0.76 0.50"}, "changes_of_bonds_with_those_moves": {"C#1–O#2": 0.23, "C#1–O#3": 0.23, "C#1–Hf#4": 0.66, "C#1–Sc#5": -0.39, "C#1–Hf#6": -0.57}, "isotopes_in_r²SCAN": [{"change": "¹³C in place of ¹²C at C#1", "no_value": "It then mixes with other modes, or no longer counts as local."}], "by_method_cm⁻¹": {"r²SCAN": 832, "HSE06": 853, "PBEsol": 803, "RPBE": 804}, "methods'_range_as_%_of_their_mean": 6.0}], "light_atoms_in_r²SCAN": [{"atom": "C#1", "neighbours_Å": {"O#2": 1.32, "O#3": 1.35, "Hf#4": 2.346, "Sc#5": 2.383, "Hf#6": 2.617}, "principal_axes": [{"axis": "0.20 0.89 -0.41", "force_constant_eV/Å²": 49.3, "own_wavenumber_cm⁻¹": 1057, "quartiles_cm⁻¹": [830, 1250, 1250]}, {"axis": "0.41 -0.46 -0.79", "force_constant_eV/Å²": 30.5, "own_wavenumber_cm⁻¹": 832, "quartiles_cm⁻¹": [230, 1050, 1050]}, {"axis": "0.89 0.02 0.46", "force_constant_eV/Å²": 14.5, "own_wavenumber_cm⁻¹": 574, "quartiles_cm⁻¹": [550, 620, 630]}]}], "bonds_by_method_Å": {"mean from C#1 to O#2 and O#3": {"r²SCAN": 1.335, "HSE06": 1.32, "PBEsol": 1.342, "RPBE": 1.347}}, "host_crystal": {"primitive_cell_Å": ["5.1136 0.0000 -0.0068", "0.0000 5.1816 0.0000", "-0.8647 0.0000 5.2237"], "supercell_matrices": {"96 sites": [[0, 0, -2], [2, 0, 1], [-1, -2, 0]]}}, "run_times": ["r²SCAN relaxation, force constants and local modes, in VASP, in the small cell (96 atoms): 3,401 s on 16 vCPUs (Intel Xeon).", "HSE06 relaxation and displacements, in VASP, in the small cell (96 atoms): 7,314 s on 32 vCPUs (AMD EPYC).", "PBEsol relaxation and displacements, in VASP, in the small cell (96 atoms): 1,362 s on 16 vCPUs (AMD EPYC).", "RPBE relaxation and displacements, in VASP, in the small cell (96 atoms): 1,986 s on 16 vCPUs (Intel Xeon).", "r²SCAN single point at another spin, in VASP, in the small cell (96 atoms): 98 s on 32 vCPUs (AMD EPYC)."]}